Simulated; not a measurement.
{"property": "nucleation of a metal on a surface: a small cluster, flat against heaped", "metal": "W", "atoms": 4, "substrate": "θ-TaN(0001), with a full layer of NH in the places of the next N", "series": ["W clusters on θ-TaN(0001), with a full layer of NH in the places of the next N, by the number of atoms", "Clusters of 4 atoms on θ-TaN(0001), with a full layer of NH in the places of the next N, by the metal", "Clusters of 4 W atoms, by the substrate"], "slab": "The slab was cut from the bulk crystal, with 7 atomic layers, and Ta outermost on both sides before its top was covered. The lowest 3 are held at the bulk's places. Its cell has 108 atoms. θ-TaN has the structure of WC, and isn't the usual hexagonal phase, ε. Barrier films are mostly cubic or amorphous. The full, ordered layer is an idealised ending.", "method": "Plane-wave PAW DFT, with a dipole correction, a 3×3 k-mesh and 0.15 eV of Gaussian smearing, from which the energies are extrapolated to none. PBEsol (cutoff 510 eV) chose the structures. r²SCAN+rVV10 (510 eV) and RPBE (510 eV) relaxed those again wherever they give a value, with no wider search. All are on r²SCAN+rVV10's lattice. In the DFT code each final energy had a search for lower electronic states with collinear spins, which doesn't try every magnetic order. There is no spin–orbit, zero-point or thermal term, and no vibrations were calculated. The free atom is in each method's lowest state, which needn't be the real atom's.", "search": "The learned potentials PET-MAD-S v1.6.0 and PET-OMat-S v1.0.0 (with D3) and a third one relaxed 538 random, grown and altered starts, some of them as deep as the lone adatom, and any that split or came within 4.3 Å of its periodic image was dropped. PBEsol at 450 eV on a 2×2 k-mesh shifted off Γ began to relax 20 of their low structures, and went on with 5, of which 4 had the full settings. A potential also chose some of the relaxations' steps, but every structure here ends on DFT's own forces (at most 0.06 eV/Å, or 0.08 in the other relaxed methods).", "definitions": "A cluster is heaped if an atom sits on top of others, or stands over 1.2 Å above one and clearly further from the slab, so an upright one counts. Any other is called flat, and can be tilted, puckered or even three-dimensional. Either may be a saddle. One under which a bond of the slab has parted counts apart, as reacted. Reactions, alloying and defects weren't searched for. But for their difference, the energies are of the lower of flat and heaped, and a positive binding is a gain.", "known_errors": "This method missed our own marks against measurements. In r²SCAN+rVV10, dimers' binding on metals had a median error of 47% (0.09 eV; always guessing the measured median gives 34%), too strong in 6 of 14, with the right sign in 10 of 11 changes over 0.1 eV. Lone atoms' binding, nearly all on metals, had a median error of 26% (0.53 eV; always guessing the measured median gives 15%), too strong in 21 of 26, with the right sign in 48 of 62 changes over 0.1 eV. Whether the flat cluster of six is the lower gave the observed wetting in 50 of 59 pairs, and wrongly said 'wets' in 9 and 'does not wet' in 0, while guessing that metals alone are wetted gets 50. No nitride, silica or passivated face was among these. A search of twice the effort from another seed, on 25 random pairs of this sort, ended over 0.1 eV lower for 8 of 129 structures and as much higher for 1 (by at most 1.2 eV, or 11% of that one's binding against free atoms). It found 6 forms that the first hadn't, and missed 3. With a denser mesh (and a metal one layer thicker) or a wider sheet, the binding per atom of 12 clusters of four against free atoms moved by at most 0.09 eV (2%). Heaped less flat moved by at most 0.11 eV (10% of its mean size), but for one case whose new search missed the lowest heap, by 2.0 eV.", "doubts": ["Some of these results are doubtful; see the notes after them."], "note": "Its flat form's atoms differ in height by 1.6 Å, so that form isn't a level layer.", "energies_eV": {"heaped less flat, for the whole cluster (positive if flat is lower)": {"PBEsol": -3.69, "r²SCAN+rVV10": -3.34}, "binding per atom, against lone adatoms": {"PBEsol": 1.08, "r²SCAN+rVV10": 0.88, "RPBE": 1.03}, "binding of the last atom, against a lone adatom": {"PBEsol": 1.89, "r²SCAN+rVV10": 1.53, "RPBE": 1.51}, "energy per atom over the bulk metal": {"PBEsol": 2.98, "r²SCAN+rVV10": 3.11, "RPBE": 3.05}, "binding per atom, against free atoms": {"PBEsol": 6.16, "r²SCAN+rVV10": 5.24, "RPBE": 4.6}, "binding against two clusters, of 2 and 2 atoms": {"PBEsol": 2.98, "r²SCAN+rVV10": 2.71, "RPBE": 3.09}}, "agreement_on_the_sign": {"heaped less flat, for the whole cluster (positive if flat is lower)": "all 2 methods agree", "binding per atom, against lone adatoms": "all 3 methods agree"}, "changes_of_form": ["In RPBE the flat cluster reacted with the surface."], "reacted_over_the_lowest_intact_in_PBEsol_eV": -6.56, "structures_in_PBEsol": {"surface_cell_ang": [[10.15, 0.0], [-5.07, 8.79]], "flat": {"shape": "three-dimensional", "raised_atoms": 0, "distances_between_neighbours_ang": [2.3, 2.37, 2.48, 2.58, 2.59], "each_atom's_nearest_in_the_slab_ang": ["N 2.07, N 2.23, H 2.38", "N 2.12", "N 1.99, N 2.03, N 2.08", "N 2.16, H 2.41"], "heights_over_the_clean_slab's_highest_atom_but_H_ang": [1.66, 2.03, 1.02, 2.58], "largest_move_of_a_slab_atom_but_H_ang": 0.82, "bader_charge_e": 1.97, "atoms'_Hirshfeld_moments_muB": [1.1, -0.4, 0.1, 0.1], "moment_of_the_cell_muB": 1.1, "work_function_eV": 3.58, "binding_within_the_cluster_lifted_off_and_frozen_eV": 15.37, "binding_of_that_frozen_cluster_to_the_slab_eV": 5.58, "distance_to_its_periodic_image_ang": 6.7, "atoms_from_its_middle_ang": ["W -1.82 0.83 -0.16", "W -0.49 -1.10 0.21", "W 1.84 -0.64 -0.80", "W 0.48 0.91 0.76"], "nearest_slab_atoms_ang": ["N 1.27 1.22 -1.22", "N 1.23 -2.38 -1.65", "N -1.35 2.12 -1.71", "N 3.73 -0.81 -1.66", "N -1.51 -0.83 -1.63", "H -1.53 2.99 -1.12", "H -4.14 0.73 -0.75", "H 1.95 1.94 -0.85", "H -2.39 -1.39 -1.30", "H 4.36 -0.84 -0.84", "N -3.91 0.71 -1.76", "H 1.10 -3.18 -1.00", "Ta 0.26 -0.88 -3.00", "Ta 2.88 0.70 -3.00", "Ta -2.22 0.69 -3.04", "Ta 2.87 -2.28 -3.03", "H -1.46 -3.81 -0.79", "H 1.09 3.70 -0.79"]}, "heaped": {"shape": "three-dimensional", "raised_atoms": 1, "distances_between_neighbours_ang": [2.44, 2.44, 2.44, 2.71, 2.71, 2.71], "each_atom's_nearest_in_the_slab_ang": ["N 2.04, N 2.04, N 2.09", "N 2.04, N 2.04, N 2.09", "N 2.04, N 2.04, N 2.09", "N 3.36"], "heights_over_the_clean_slab's_highest_atom_but_H_ang": [1.15, 1.15, 1.15, 3.02], "largest_move_of_a_slab_atom_but_H_ang": 0.57, "bader_charge_e": 2.4, "atoms'_Hirshfeld_moments_muB": [0.0, 0.0, 0.0, 0.0], "moment_of_the_cell_muB": 0.0, "work_function_eV": 3.17, "binding_within_the_cluster_lifted_off_and_frozen_eV": 15.77, "binding_of_that_frozen_cluster_to_the_slab_eV": 8.87, "distance_to_its_periodic_image_ang": 7.9, "atoms_from_its_middle_ang": ["W -0.78 1.36 -0.47", "W -0.78 -1.36 -0.47", "W 1.57 0.00 -0.47", "W 0.00 0.00 1.40"], "nearest_slab_atoms_ang": ["N 1.05 1.82 -1.22", "N 1.05 -1.82 -1.22", "N -2.10 0.00 -1.22", "N -1.71 2.95 -1.45", "N 3.41 0.00 -1.45", "N -1.71 -2.95 -1.45", "H -2.91 0.00 -0.53", "H 1.45 -2.52 -0.53", "H 1.45 2.52 -0.53", "H -2.07 3.59 -0.72", "H -2.07 -3.59 -0.72", "H 4.15 0.00 -0.72", "Ta 0.00 0.00 -2.84", "Ta 2.56 1.48 -2.82", "Ta 0.00 2.95 -2.82", "Ta -2.56 1.48 -2.82", "Ta 2.56 -1.48 -2.82", "Ta 0.00 -2.96 -2.82", "Ta -2.56 -1.48 -2.82"]}, "reacted": {"shape": "planar", "distances_between_neighbours_ang": [2.59, 2.89, 2.91, 2.92, 3.17], "each_atom's_nearest_in_the_slab_ang": ["H 1.74, H 1.84, H 1.89, N 2.07, N 2.11, N 2.19", "H 1.75, N 1.86, H 1.94, N 1.97, N 2.07", "H 1.75, H 1.88, H 1.90, N 1.95, N 1.97, N 1.98", "N 1.90, H 1.92, N 2.01, N 2.07"], "heights_over_the_clean_slab's_highest_atom_but_H_ang": [1.24, 1.26, 1.11, 1.05], "slab_bonds_parted": {"H–N": 6, "N–Ta": 3}, "largest_move_of_a_slab_atom_but_H_ang": 2.22, "bader_charge_e": 6.13, "atoms'_Hirshfeld_moments_muB": [0.0, 0.0, 0.0, 0.0], "moment_of_the_cell_muB": 0.0, "work_function_eV": 4.45, "distance_to_its_periodic_image_ang": 5.2, "atoms_from_its_middle_ang": ["W -0.11 1.32 0.07", "W 0.10 -1.59 0.10", "W 2.49 0.03 -0.06", "W -2.47 0.25 -0.12"], "nearest_slab_atoms_ang": ["H 0.36 2.61 1.13", "H 0.47 -2.95 1.14", "H 3.28 0.12 1.50", "H -1.75 1.78 0.79", "N -0.92 -0.34 1.02", "H 1.64 -1.11 1.17", "H 1.36 0.92 1.18", "N -3.46 1.57 -1.06", "N 1.73 1.50 -1.08", "N -0.81 -2.90 -1.07", "N 4.20 0.04 -1.03", "N 1.73 -1.44 -1.16", "N -3.39 -1.39 -0.99", "N -0.78 2.96 -1.07", "H -1.09 3.63 -0.33", "H -3.86 -1.92 -0.23", "Ta -1.70 1.54 -2.39", "Ta 0.87 0.04 -2.42", "Ta -4.28 0.05 -2.34", "Ta -1.68 -1.44 -2.32", "Ta 3.40 1.53 -2.39", "Ta 3.41 -1.43 -2.42", "Ta 0.86 -2.89 -2.42", "H 1.63 -4.29 -0.16", "Ta 0.87 2.98 -2.37", "H 4.16 -2.85 -0.14"]}}, "lone_adatom": {"binding_against_the_free_atom_eV": {"PBEsol": 5.09, "r²SCAN+rVV10": 4.36, "RPBE": 3.58}, "in_PBEsol": {"each_atom's_nearest_in_the_slab_ang": ["N 1.88, N 1.95, N 2.01"], "heights_over_the_clean_slab's_highest_atom_but_H_ang": [0.93], "largest_move_of_a_slab_atom_but_H_ang": 0.54, "bader_charge_e": 0.99, "atoms'_Hirshfeld_moments_muB": [0.6], "moment_of_the_cell_muB": 0.7, "work_function_eV": 2.93}}, "free_atom's_unpaired_electrons": {"PBEsol": 6.0, "r²SCAN+rVV10": 6.0, "RPBE": 6.0}, "bulk_metal_cohesive_energy_eV": {"PBEsol": 9.14, "r²SCAN+rVV10": 8.35, "RPBE": 7.66}, "clean_slab_in_PBEsol": {"work_function_eV": 2.85}, "other_runs": "Those of the lone adatom, the clean slab and the other references are in this pair's record of two atoms, and each smaller cluster's in its own.", "notes_on_the_results": {"doubts": ["With 1, 2, 3 and 4 W a reacted structure lies lower in PBEsol, so the intact ones that the energies use are only metastable.", "The program questioned the state or energy of the heaped cluster in r²SCAN+rVV10 (unconfirmed_state) and the clean slab in r²SCAN+rVV10 (lower_energy_magnetic_state).", "The clean slab is magnetic in r²SCAN+rVV10, which may be an artefact, and the energies there include whatever of that magnetism the metal quenches."]}, "run_times": ["relaxations with a learned potential, and not DFT, 5 runs (112 atoms): 1 to 29 s each on one shared H100.", "search for a cluster's structures on the learned potential PET-MAD-S v1.6.0 (112 atoms): 1,098 s on 8 vCPUs (AMD EPYC).", "search for a cluster's structures on the learned potential PET-OMat-S v1.0.0 (112 atoms): 911 s on 8 vCPUs (AMD EPYC).", "PBEsol points of a first look at a cluster, in the DFT code, 8 runs (112 atoms): 180 to 327 s each on 16 vCPUs (AMD EPYC, Intel Xeon).", "PBEsol points of a first look at a cluster (first steps chosen on PET-MAD-S v1.6.0, corrected to them), in the DFT code, 6 runs (112 atoms): 188 to 518 s each on 16 vCPUs (AMD EPYC).", "PBEsol points of a first look at a cluster (first steps chosen on PET-OMat-S v1.0.0, corrected to them), in the DFT code, 4 runs (112 atoms): 212 to 283 s each on 16 vCPUs (AMD EPYC, Intel Xeon).", "PBEsol points that relax a cluster, with the search for lower states, in the DFT code, 3 runs (112 atoms): 592 to 900 s each on 32 vCPUs (AMD EPYC, Intel Xeon).", "search for a cluster's structures at the lone adatom's depth, on the learned potential PET-MAD-S v1.6.0, 2 runs (112 atoms): 192 to 250 s each on 16 vCPUs (AMD EPYC).", "search for a cluster's structures at the lone adatom's depth, on the learned potential PET-OMat-S v1.0.0, 2 runs (112 atoms): 83 to 166 s each on 16 vCPUs (AMD EPYC).", "PBEsol points of a first look at a cluster (first steps chosen on PET-MAD-S v1.6.0, corrected to them), in the DFT code (112 atoms): 30 s on one H100.", "PBEsol points of a first look at a cluster (first steps chosen on PET-OMat-S v1.0.0, corrected to them), in the DFT code (112 atoms): 21 s on one H100.", "PBEsol points that relax a cluster (first steps chosen on PET-MAD-S v1.6.0, corrected to them), in the DFT code (112 atoms): 34 s on one H100.", "PBEsol points that relax a cluster, with the search for lower states (first steps chosen on PET-MAD-S v1.6.0, corrected to them), in the DFT code (112 atoms): 54 s on one H100.", "r²SCAN+rVV10 points that relax a cluster, with the search for lower states, in the DFT code, 2 runs (112 atoms): 2,201 to 2,793 s each on 32 vCPUs (AMD EPYC).", "RPBE points that relax a cluster, with the search for lower states, in the DFT code, 2 runs (112 atoms): 913 to 1,122 s each on 32 vCPUs (Intel Xeon).", "PBEsol single points of a cluster lifted off its slab, with the search for lower states, in the DFT code, 2 runs (4 atoms): 34 to 44 s each on 8 vCPUs (AMD EPYC)."]}